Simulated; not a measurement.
{"formula": "Ni4Zn9", "space_group": "I-43m", "property": "magnetic ground state among collinear orders", "method": {"name": "r²SCAN", "program": "dft", "known_error": "On metals of V to Ni other than oxides and halides in our tests, it told rightly whether a magnet has a net moment or is an antiferromagnet in 82 of 96, made strong magnets' net moments 14% too large on average, and gave moments to 13 of 22 that have no magnetic order. Its competing phases and elements may have used any of our builds. Put on one zero, their energies agreed within 0.13 meV per atom in nine of ten, but about one magnetic run in fifty ended in another state."}, "notes": ["The moments are spins alone, and a site's is that within a sphere whose radius is about 0.4 of its atom's shortest bond.", "A label such as Ni1 counts that element's sites, in the structure's order.", "Moments that are too large can reverse the polarisation's sign, as they do in iron.", "In our tests r²SCAN made most magnetic metals' net moments too large, a few by over half. A weak moment can be several times too large, and even a large one may not be real."], "caution": "Some of these results are doubtful; see the notes after them.", "values": {"magnetic_order": "ferromagnetic", "kind_of_order_is_decided_in_this_method": false, "net_moment_μB_per_formula_unit": 0.56, "magnetisation_T": 0.039, "site_moments_μB": {"Ni1": 0.21, "Ni2": 0.06}, "spin_polarisation_at_fermi_level_percent": -13, "list_of_orders": [{"order": "parallel spins (0.4 μB on Ni)", "energy_meV_per_magnetic_atom": 0}, {"order": "spins opposed in half of the Ni1–Ni1 pairs at 5.72 Å", "energy_meV_per_magnetic_atom": 0.0}, {"order": "no moments", "energy_meV_per_magnetic_atom": 5.4}]}, "structure": {"cell": {"a": 8.74}, "sites": [["Ni", "8c", 0.1007, 0.1007, 0.1007], ["Ni", "8c", 0.3319, 0.3319, 0.3319], ["Zn", "12e", 0.351, 0, 0], ["Zn", "24g", 0.2009, 0.2009, 0.5531]], "relaxed_in": "r²SCAN", "starting_structure": "a guess, made by putting other elements into another crystal's structure, and relaxing or resizing it with learned potentials"}, "ground_state": {"method": "r²SCAN", "program": "dft", "energy_above_hull_meV_per_atom": 68}, "notes_on_the_results": {"notes": ["By their coarse meshes of k-points, the list's energies can be several meV off.", "The polarisation is averaged over about 0.1 eV, and is negative since it favours the minority spin.", "The magnetic order is undecided, since the lowest states are too close to rank with confidence. One of them has no moments, and the values are for another. DFT often gives a metal weak moments that the real one lacks, so this one's may not be real.", "This is the lowest state found from seven collinear starts. The list's distances and energies, per magnetic atom, are from rougher runs with fewer k-points, on the structure relaxed from parallel spins. With the two compared states relaxed and with the full k-points, the best other state, which has no moments, lies within 0.1 meV per magnetic atom of it. The atoms that count as magnetic here are half of the Ni."]}}